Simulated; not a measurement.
{"formula": "Ra2CaOsO6", "space_group": "Fm-3m", "property": "plasma frequency and Fermi velocity", "method": {"name": "r²SCAN", "program": "The DFT code and BoltzTraP2 26.3.1", "known_error": "In our tests on 28 metals, its plasma frequencies missed the measured ones by 13% in the median and were mostly too high, most of all in the magnets Fe and FeSn, at 1.7 and 2.6 times the measured."}, "notes": ["BoltzTraP2 interpolated the bands from 213 irreducible k-points. The sums over the Fermi surface are at 300 K, without spin–orbit coupling, averaged over magnetic domains. The plasma frequency is Drude's, unscreened. All electrons are taken to have one mean free path λ, which isn't calculated. Correlations that make electrons heavier are left out.", "These are the figures of the magnetic order that is given, and can change much with that order.", "The remaining notes are on the crystal's structure and ground state.", "Nearly all the compounds of Ra from which the hull is built are copies of like elements' compounds, so a missing competing phase is likelier than usual.", "Without a U, r²SCAN can turn an insulating oxide or halide with moments into a metal.", "The magnetic orders were compared without spin–orbit coupling, which is strong on Os, and can change which is lowest.", "r²SCAN can give a metal moments that are too large, or that the real one lacks, and can choose the wrong order."], "caution": "The crystal's structure or ground state is in some doubt; see the notes after the results.", "values": {"plasma_frequency_eV": 0.8, "rms_fermi_velocity_1e5_m_per_s": 0.86, "resistivity_times_mean_free_path_1e-16_ohm_m2": 76.0}, "structure": {"cell": {"a": 8.461}, "sites": [["Ra", "8c", 0.25, 0.25, 0.25], ["Ca", "4a", 0, 0, 0], ["Os", "4b", 0.5, 0.5, 0.5], ["O", "24e", 0.2721, 0, 0]], "relaxed_in": "r²SCAN", "starting_structure": "a guess, made by putting other elements into another crystal's structure, with its cell estimated from like compounds, by learned potentials and a fit to DFT's volumes"}, "ground_state": {"method": "r²SCAN", "program": "dft", "energy_above_hull_meV_per_atom": 0, "magnetic_order": "antiferromagnetic"}, "notes_on_the_results": {"notes": ["On their own k-mesh, these sums have 0.49 states per eV and atom at the Fermi level.", "The remaining notes are on the crystal's structure and ground state.", "The Os ions lie on a symmetry axis and, by a rough count from the net moment, may have their d level partly filled. Uniform strains that split it led to no clearly lower state, but no run started from a Jahn–Teller distortion that alternates from ion to ion. So r²SCAN could have missed a gap that needs such a distortion, or an order of the orbitals or charges.", "In its magnetic order, a distortion shifts atoms by up to 0.01 Å, which is averaged out in the structure that is given.", "Spin–orbit coupling takes the ground state's density of states at the Fermi level from 0.53 to 0.41 per eV per atom."]}, "run_times": {"this_property": ["r²SCAN single point with band energies, 5 runs (20 atoms, 432 k-points, spin-polarised): from 52 s (bands at 98 k-points) to 1.7 min (bands at 320 k-points) on 16 vCPUs (Intel Xeon), summing to 6.8 min.", "BoltzTraP2, band interpolation and Boltzmann transport, 3 runs (20 atoms, 6 bands): from 3 s (35 irreducible k-points) to 3 s (213 irreducible k-points) on 4 vCPUs (Intel Xeon), summing to 9 s.", "Together these used 1.8 vCPU-hours."]}}